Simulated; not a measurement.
{"property": "wetting of a surface by a metal: the energies of its first pseudomorphic layers", "metal": "Hf", "substrate": "Mg(0001)", "series": ["Whole layers on Mg(0001), by the metal", "Whole layers of Hf, by the substrate"], "slab": "The slab was cut from the bulk crystal, and its lowest 2 atoms are held. Its cell has 8 atoms.", "method": "Plane-wave PAW DFT, with a dipole correction, a 15×15 k-mesh and 0.15 eV of Gaussian smearing, from which the energies are extrapolated to none. r²SCAN+rVV10 (cutoff 450 eV) chose the structures. PBEsol (420 eV), rev-vdW-DF2 (420 eV) and RPBE (420 eV) relaxed those again wherever they give a value, with no wider search. Each of these has its own lattice constant, with r²SCAN+rVV10's c/a. In the DFT code each final energy had a search for lower electronic states with collinear spins, which doesn't try every magnetic order. There is no spin–orbit, zero-point or thermal term, and no vibrations were calculated. The free atom is in each method's lowest state, which needn't be the real atom's.", "search": "Each layer has one atom in the face's smallest cell. It was relaxed from each deep hollow of the best stack so far. Each method then relaxed the best again from a shifted start with no symmetry, while the other places may be saddles. The buried layer began as the first, with its atom and the substrate's top one swapped. The face's smallest cell allows nothing with a longer period, such as a slightly denser or looser layer, a dislocation, a ripple, or an alloy or antiferromagnetic order within a layer, any of which could lie lower. The clean face is unreconstructed too, which favours wetting where the real one reconstructs.", "definitions": "A layer's energy is the best stack's with it less the best without it, for each atom, over the unstrained bulk metal. If the first is negative, a whole layer is lower than large islands on this bare surface, so the metal wets it in equilibrium. If it's positive, this pseudomorphic layer alone doesn't wet.", "known_errors": "This method missed our own mark against measurements. In r²SCAN+rVV10 the first layer's sign gave the observed growth in 29 of 35 pairs, and wrongly said 'wets' in 1 and 'does not wet' in 5, while guessing that metals alone are wetted gets 29. Most of the latter misses are cobalt's. Real growth needn't be in equilibrium, and no nitride or carbide was among those pairs. On twelve of their own faces, metals' layers, which should be zero, were within 0.04 eV of it (about 1% of their cohesive energies). The smallest cell can hold a layer that isn't stable. Growing a stack layer by layer can miss a lower one. ", "layers'_energies_over_the_bulk_metal_eV": {"layer 1": {"r²SCAN+rVV10": 1.08, "PBEsol": 1.02, "rev-vdW-DF2": 1.02, "RPBE": 0.92}, "layer 2": {"r²SCAN+rVV10": -0.28, "PBEsol": -0.3, "rev-vdW-DF2": -0.29, "RPBE": -0.28}, "layer 3": {"r²SCAN+rVV10": 0.13, "PBEsol": 0.08, "rev-vdW-DF2": 0.08, "RPBE": 0.1}}, "agreement_on_the_sign": {"layer 1": "all 4 methods agree", "layer 2": "all 4 methods agree", "layer 3": "all 4 methods agree"}, "first_layer's_change_of_the_surface_energy_J_per_m2": {"r²SCAN+rVV10": 1.98, "PBEsol": 1.87, "rev-vdW-DF2": 1.85, "RPBE": 1.64}, "first_layer's_binding_against_free_atoms_eV": {"r²SCAN+rVV10": 5.61, "PBEsol": 6.04, "rev-vdW-DF2": 5.47, "RPBE": 4.97}, "first_layer_buried_under_the_substrate's_top_layer_over_lying_on_it_eV": {"r²SCAN+rVV10": -0.58, "PBEsol": -0.54, "rev-vdW-DF2": -0.54, "RPBE": -0.48}, "free_atom's_unpaired_electrons": {"r²SCAN+rVV10": 2.0, "PBEsol": 2.0, "rev-vdW-DF2": 2.0, "RPBE": 2.0}, "bulk_metal_cohesive_energy_eV": {"r²SCAN+rVV10": 6.69, "PBEsol": 7.06, "rev-vdW-DF2": 6.48, "RPBE": 5.89}, "in_r²SCAN+rVV10": {"surface_cell_ang": [[3.177, 0.0], [1.588, 2.751]], "bulk_metal": "hcp, with a = 3.186 Å and c = 5.025 Å", "principal_strains_of_the_layers_percent": {"against its own hcp (0001)": [-0.3, -0.3]}, "clean_slab": {"work_function_eV": 3.81}, "with 1 layer": {"neighbours_beneath_from_the_first_layer_up": ["3 Mg at 3.14 Å, and straight above Mg at a depth of 5.12 Å"], "top_layer's_other_places_over_this_one_eV": {"3 Mg at 3.15 Å": 0.04}, "Hirshfeld_moments_from_the_first_layer_up_muB": [0.88], "top_layer's_d_band_centre_within_-10_to_8_eV_of_the_Fermi_level_eV": 1.44, "work_function_eV": 4.44, "atoms_ang": ["Mg 0.000 0.000 2.000", "Mg 3.177 1.834 4.570", "Mg 0.000 0.000 7.129", "Mg 3.177 1.834 9.680", "Mg 0.000 0.000 12.234", "Mg 3.177 1.834 14.779", "Mg 0.000 0.000 17.329", "Mg 3.177 1.834 19.897", "Hf 4.765 2.751 22.444"]}, "with 2 layers": {"neighbours_beneath_from_the_first_layer_up": ["3 Mg at 3.20 Å, and straight above Mg at a depth of 5.17 Å", "3 Hf at 2.98 Å"], "top_layer's_other_places_over_this_one_eV": {"3 Hf at 2.98 Å, and straight above Mg at a depth of 4.96 Å": 0.01}, "Hirshfeld_moments_from_the_first_layer_up_muB": [0.07, -0.95], "top_layer's_d_band_centre_within_-10_to_8_eV_of_the_Fermi_level_eV": 1.69, "work_function_eV": 4.28, "atoms_ang": ["Mg 0.000 0.000 2.000", "Mg 3.177 1.834 4.570", "Mg 0.000 0.001 7.129", "Mg 3.177 1.836 9.679", "Mg 0.000 0.002 12.231", "Mg 3.177 1.838 14.774", "Mg 0.000 0.004 17.316", "Mg 3.177 1.839 19.870", "Hf 4.765 2.757 22.491", "Hf 6.354 3.674 24.843"]}, "with 3 layers": {"neighbours_beneath_from_the_first_layer_up": ["3 Mg at 3.18 Å, and straight above Mg at a depth of 5.16 Å", "3 Hf at 3.10 Å", "3 Hf at 3.03 Å, and straight above Hf at a depth of 4.91 Å"], "top_layer's_other_places_over_this_one_eV": {"3 Hf at 3.04 Å, and straight above Mg at a depth of 7.54 Å": 0.04}, "Hirshfeld_moments_from_the_first_layer_up_muB": [0.0, 0.01, -0.84], "top_layer's_d_band_centre_within_-10_to_8_eV_of_the_Fermi_level_eV": 1.76, "work_function_eV": 4.34, "atoms_ang": ["Mg 0.000 0.000 2.000", "Mg 3.177 1.834 4.570", "Mg 0.000 0.000 7.129", "Mg 3.177 1.834 9.680", "Mg 0.000 0.000 12.232", "Mg 3.177 1.834 14.778", "Mg 0.000 0.000 17.326", "Mg 3.177 1.835 19.887", "Hf 4.765 2.754 22.490", "Hf 6.354 3.671 24.986", "Hf 9.530 5.505 27.401"]}, "with the buried layer": {"top_atoms_ang": ["Mg 3.177 1.834 14.798", "Mg 0.000 0.000 17.366", "Hf 3.177 1.834 19.956", "Mg 4.765 2.751 22.494"]}}, "run_times": ["r²SCAN+rVV10 relaxation of a bulk metal in the DFT code, 2 runs (2 atoms): 15 to 16 s each on 8 vCPUs (AMD EPYC).", "r²SCAN+rVV10 relaxation of a clean slab (8 atoms): 35 s on 16 vCPUs (AMD EPYC).", "r²SCAN+rVV10 relaxation of whole layers, with the search for lower states, in the DFT code, 8 runs (9 to 11 atoms): 187 to 577 s each on 8 vCPUs (AMD EPYC).", "r²SCAN+rVV10 relaxation of whole layers from a shifted start, with no symmetry, in the DFT code, 4 runs (9 to 11 atoms): 109 to 215 s each on 8 vCPUs (AMD EPYC, Intel Xeon).", "PBEsol relaxation of a bulk metal in the DFT code, 2 runs (2 atoms): 7 to 10 s each on 8 vCPUs (AMD EPYC).", "PBEsol relaxation of a clean slab (8 atoms): 5 s on 16 vCPUs (AMD EPYC).", "PBEsol relaxation of whole layers, with the search for lower states, in the DFT code, 4 runs (9 to 11 atoms): 63 to 190 s each on 8 vCPUs (AMD EPYC).", "PBEsol relaxation of whole layers from a shifted start, with no symmetry, in the DFT code, 4 runs (9 to 11 atoms): 43 to 78 s each on 8 vCPUs (AMD EPYC).", "rev-vdW-DF2 relaxation of a bulk metal in the DFT code, 2 runs (2 atoms): 12 to 13 s each on 8 vCPUs (AMD EPYC).", "rev-vdW-DF2 relaxation of a clean slab (8 atoms): 8 s on 16 vCPUs (AMD EPYC).", "rev-vdW-DF2 relaxation of whole layers, with the search for lower states, in the DFT code, 4 runs (9 to 11 atoms): 95 to 261 s each on 8 vCPUs (AMD EPYC, Intel Xeon).", "rev-vdW-DF2 relaxation of whole layers from a shifted start, with no symmetry, in the DFT code, 4 runs (9 to 11 atoms): 51 to 78 s each on 8 vCPUs (AMD EPYC).", "RPBE relaxation of a bulk metal in the DFT code, 2 runs (2 atoms): 7 to 22 s each on 8 vCPUs (AMD EPYC).", "RPBE relaxation of a clean slab (8 atoms): 5 s on 16 vCPUs (AMD EPYC).", "RPBE relaxation of whole layers, with the search for lower states, in the DFT code, 4 runs (9 to 11 atoms): 108 to 271 s each on 8 vCPUs (AMD EPYC).", "RPBE relaxation of whole layers from a shifted start, with no symmetry, in the DFT code, 4 runs (9 to 11 atoms): 92 to 126 s each on 8 vCPUs (AMD EPYC).", "r²SCAN+rVV10 single point of a clean slab, with the search for lower states, in the DFT code (8 atoms): 29 s on 16 vCPUs (AMD EPYC).", "r²SCAN+rVV10 states of a free atom in the DFT code (1 atoms): 61 s on 8 vCPUs (AMD EPYC).", "PBEsol single point of a clean slab, with the search for lower states, in the DFT code (8 atoms): 26 s on 16 vCPUs (AMD EPYC).", "PBEsol states of a free atom in the DFT code (1 atoms): 22 s on 8 vCPUs (AMD EPYC).", "rev-vdW-DF2 single point of a clean slab, with the search for lower states, in the DFT code (8 atoms): 26 s on 16 vCPUs (AMD EPYC).", "rev-vdW-DF2 states of a free atom in the DFT code (1 atoms): 70 s on 8 vCPUs (Intel Xeon).", "RPBE single point of a clean slab, with the search for lower states, in the DFT code (8 atoms): 23 s on 16 vCPUs (AMD EPYC).", "RPBE states of a free atom in the DFT code (1 atoms): 27 s on 8 vCPUs (AMD EPYC)."]}